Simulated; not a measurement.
{"property": "nucleation of a metal on a surface: a small cluster, flat against heaped", "metal": "Ta", "atoms": 2, "substrate": "Cu(111)", "series": ["Ta clusters on Cu(111), by the number of atoms", "Clusters of 2 atoms on Cu(111), by the metal", "Clusters of 2 Ta atoms, by the substrate"], "slab": "The slab was cut from the bulk crystal, and its lowest 32 atoms are held. Its cell has 64 atoms.", "method": "Plane-wave PAW DFT, with a dipole correction, a 3×3 k-mesh and 0.15 eV of Gaussian smearing, from which the energies are extrapolated to none. r²SCAN+rVV10 (cutoff 450 eV) chose the structures. RPBE (420 eV) and PBEsol (420 eV) relaxed those again wherever they give a value, with no wider search. Each of these has its own lattice constant. In the DFT code each final energy had a search for lower electronic states with collinear spins, which doesn't try every magnetic order. There is no spin–orbit, zero-point or thermal term, and no vibrations were calculated. The free atom is in each method's lowest state, which needn't be the real atom's.", "search": "The learned potentials PET-MAD-S v1.6.0 and PET-OMat-S v1.0.0 (with D3) relaxed 200 random, grown and altered starts, and any that split or came within 4.3 Å of its periodic image was dropped. r²SCAN+rVV10 at 450 eV on a 2×2 k-mesh shifted off Γ began to relax 2 of their low structures, and went on with 2, of which 1 had the full settings. A potential also chose some of the relaxations' steps, but every structure here ends on DFT's own forces (at most 0.06 eV/Å, or 0.08 in the other relaxed methods).", "definitions": "A cluster is heaped if an atom sits on top of others, or stands over 1.2 Å above one and clearly further from the slab, so an upright one counts. Any other is called flat, and can be tilted, puckered or even three-dimensional. Either may be a saddle. One under which a bond of the slab has parted counts apart, as reacted. Reactions, alloying and defects weren't searched for. But for their difference, the energies are of the lower of flat and heaped, and a positive binding is a gain.", "known_errors": "This method missed our own marks against measurements. In r²SCAN+rVV10, dimers' binding on metals had a median error of 47% (0.09 eV; always guessing the measured median gives 34%), too strong in 6 of 14, with the right sign in 10 of 11 changes over 0.1 eV. Lone atoms' binding, nearly all on metals, had a median error of 26% (0.53 eV; always guessing the measured median gives 15%), too strong in 21 of 26, with the right sign in 48 of 62 changes over 0.1 eV. Whether the flat cluster of six is the lower gave the observed wetting in 50 of 59 pairs, and wrongly said 'wets' in 9 and 'does not wet' in 0, while guessing that metals alone are wetted gets 50. No nitride, silica or passivated face was among these. A search of twice the effort from another seed, on 25 random pairs of this sort, ended over 0.1 eV lower for 8 of 129 structures and as much higher for 1 (by at most 1.2 eV, or 11% of that one's binding against free atoms). It found 6 forms that the first hadn't, and missed 3. With a denser mesh (and a metal one layer thicker) or a wider sheet, the binding per atom of 12 clusters of four against free atoms moved by at most 0.09 eV (2%). Heaped less flat moved by at most 0.11 eV (10% of its mean size), but for one case whose new search missed the lowest heap, by 2.0 eV.", "energies_eV": {"binding per atom, against lone adatoms": {"r²SCAN+rVV10": 1.16, "RPBE": 1.22, "PBEsol": 1.31}, "binding of the last atom, against a lone adatom": {"r²SCAN+rVV10": 2.31, "RPBE": 2.43, "PBEsol": 2.63}, "energy per atom over the bulk metal": {"r²SCAN+rVV10": 3.07, "RPBE": 2.93, "PBEsol": 3.04}, "binding per atom, against free atoms": {"r²SCAN+rVV10": 5.23, "RPBE": 4.55, "PBEsol": 5.9}}, "agreement_on_the_sign": {"binding per atom, against lone adatoms": "all 3 methods agree"}, "forms_not_found": {"heaped": "The potentials' search gave no heaped structure, so DFT tried none."}, "structures_in_r²SCAN+rVV10": {"surface_cell_ang": [[10.07, 0.0], [5.04, 8.72]], "flat": {"shape": "a line", "raised_atoms": 0, "distances_between_neighbours_ang": [2.32], "each_atom's_nearest_in_the_slab_ang": ["Cu 2.49, Cu 2.56, Cu 2.58", "Cu 2.50, Cu 2.56, Cu 2.57"], "heights_over_the_clean_slab's_highest_atom_but_H_ang": [1.93, 1.93], "largest_move_of_a_slab_atom_but_H_ang": 0.32, "bader_charge_e": 0.95, "atoms'_Hirshfeld_moments_muB": [0.3, 0.2], "moment_of_the_cell_muB": 0.7, "work_function_eV": 3.8, "binding_within_the_cluster_lifted_off_and_frozen_eV": 3.91, "binding_of_that_frozen_cluster_to_the_slab_eV": 6.56, "distance_to_its_periodic_image_ang": 8.1, "atoms_from_its_middle_ang": ["Ta -1.01 -0.58 0.00", "Ta 1.01 0.58 0.00"], "nearest_slab_atoms_ang": ["Cu 0.01 -0.05 -2.21", "Cu 1.29 2.19 -1.96", "Cu -2.58 -0.05 -1.95", "Cu 2.57 -0.04 -1.95", "Cu -1.29 -2.26 -1.93", "Cu -1.19 2.03 -1.64", "Cu 1.21 -2.13 -1.67"]}}, "lone_adatom": {"binding_against_the_free_atom_eV": {"r²SCAN+rVV10": 4.08, "RPBE": 3.33, "PBEsol": 4.58}, "in_r²SCAN+rVV10": {"each_atom's_nearest_in_the_slab_ang": ["Cu 2.37, Cu 2.37, Cu 2.64, Cu 2.72"], "heights_over_the_clean_slab's_highest_atom_but_H_ang": [1.8], "largest_move_of_a_slab_atom_but_H_ang": 0.19, "bader_charge_e": 0.67, "atoms'_Hirshfeld_moments_muB": [1.8], "moment_of_the_cell_muB": 2.5, "work_function_eV": 4.0}}, "free_atom's_unpaired_electrons": {"r²SCAN+rVV10": 3.0, "RPBE": 3.0, "PBEsol": 3.0}, "bulk_metal_cohesive_energy_eV": {"r²SCAN+rVV10": 8.31, "RPBE": 7.48, "PBEsol": 8.93}, "clean_slab_in_r²SCAN+rVV10": {"work_function_eV": 4.93}, "run_times": ["search for a cluster's structures on the learned potential PET-MAD-S v1.6.0, 2 runs (65 to 66 atoms): 161 to 299 s each on 8 vCPUs (AMD EPYC, Intel Xeon).", "search for a cluster's structures on the learned potential PET-OMat-S v1.0.0, 2 runs (65 to 66 atoms): 70 to 414 s each on 8 vCPUs (AMD EPYC).", "r²SCAN+rVV10 points of a first look at a cluster (first steps chosen on PET-MAD-S v1.6.0, corrected to them), in the DFT code, 2 runs (65 to 66 atoms): 61 to 84 s each on 8 vCPUs (AMD EPYC, Intel Xeon).", "r²SCAN+rVV10 points of a first look at a cluster (first steps chosen on PET-OMat-S v1.0.0, corrected to them), in the DFT code, 2 runs (65 to 66 atoms): 80 to 160 s each on 8 vCPUs (Intel Xeon).", "r²SCAN+rVV10 points that relax a cluster (first steps chosen on PET-OMat-S v1.0.0, corrected to them), in the DFT code (66 atoms): 49 s on 8 vCPUs (AMD EPYC).", "r²SCAN+rVV10 points that relax a cluster, with the search for lower states (first steps chosen on PET-MAD-S v1.6.0, corrected to them), in the DFT code, 2 runs (65 to 66 atoms): 1,132 to 1,912 s each on 16 vCPUs (AMD EPYC, Intel Xeon).", "RPBE points that relax a cluster, with the search for lower states (first steps chosen on PET-MAD-S v1.6.0, corrected to them), in the DFT code, 2 runs (65 to 66 atoms): 236 to 744 s each on 16 vCPUs (AMD EPYC).", "PBEsol points that relax a cluster, with the search for lower states (first steps chosen on PET-MAD-S v1.6.0, corrected to them), in the DFT code, 2 runs (65 to 66 atoms): 399 to 561 s each on 16 vCPUs (AMD EPYC, Intel Xeon).", "r²SCAN+rVV10 single points of a cluster lifted off its slab, with the search for lower states, in the DFT code (2 atoms): 119 s on 8 vCPUs (Intel Xeon).", "r²SCAN+rVV10 relaxation of a bulk metal in the DFT code, 2 runs (1 atoms): 8 to 12 s each on 8 vCPUs (AMD EPYC).", "r²SCAN+rVV10 relaxation of a clean slab (64 atoms): 299 s on 16 vCPUs (AMD EPYC).", "test of whether clusters break a slab's bonds, on the learned potential PET-MAD-S v1.6.0 (68 atoms): 231 s on 4 vCPUs (AMD EPYC).", "test of whether clusters break a slab's bonds, on the learned potential PET-OMat-S v1.0.0 (68 atoms): 98 s on 4 vCPUs (AMD EPYC).", "RPBE relaxation of a bulk metal in the DFT code, 2 runs (1 atoms): 6 to 9 s each on 8 vCPUs (AMD EPYC).", "RPBE relaxation of a clean slab, 2 runs (64 atoms): 15 to 170 s each on 16 vCPUs (AMD EPYC).", "PBEsol relaxation of a bulk metal in the DFT code, 2 runs (1 atoms): 7 to 8 s each on 8 vCPUs (AMD EPYC).", "PBEsol relaxation of a clean slab, 2 runs (64 atoms): 14 to 159 s each on 16 vCPUs (AMD EPYC).", "r²SCAN+rVV10 single point of a clean slab, with the search for lower states, in the DFT code (64 atoms): 285 s on 16 vCPUs (AMD EPYC).", "r²SCAN+rVV10 states of a free atom in the DFT code (1 atoms): 49 s on 8 vCPUs (AMD EPYC).", "RPBE single point of a clean slab, with the search for lower states, in the DFT code (64 atoms): 152 s on 16 vCPUs (AMD EPYC).", "RPBE states of a free atom in the DFT code (1 atoms): 17 s on 8 vCPUs (AMD EPYC).", "PBEsol single point of a clean slab, with the search for lower states, in the DFT code (64 atoms): 147 s on 16 vCPUs (AMD EPYC).", "PBEsol states of a free atom in the DFT code (1 atoms): 16 s on 8 vCPUs (AMD EPYC)."]}